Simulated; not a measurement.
{"subject": "Diffusion of W in place of Si, with one Si vacancy, along the (110) twin boundary of NiSi (MnP type)", "series": ["Vacancies, alone or with a guest, diffusing along the (110) twin boundary of NiSi (MnP type), in which the moving element changes", "Diffusion of W in place of Si, with one Si vacancy, along grain boundaries of NiSi (MnP type), in which the boundary changes"], "method": "Plane-wave PAW r²SCAN, at a cutoff of 480 eV, with no spin–orbit coupling, zero-point energy, tunnelling or entropy. The periodic cell has 144 sites and one defect, 8.3 Å from its images. Its size is fixed, as are the atoms at its second boundary, 12.5 Å away. The perfect crystal's cell has 96 sites, and meshes that are about as dense. A learned potential proposed the defect's forms and the hops between them, some of several atoms at once, within about 4.5 Å of the boundary. An optimiser of ours then relaxed on r²SCAN's forces the forms that might be lowest, and the forms and saddles of the lowest routes, aiming at 0.03 eV/Å, on 6 k-points and with a Gaussian smearing of 0.25 eV. Those runs had no spin. It passed by those of the host's hops that the potential, corrected by the case's DFT results, put about 0.3 eV or more under their route's top. Hops in which atoms pass from site to site in a ring round the cell, or that take an antisite about half its width from the rest of the defect, were left out. Each relaxed hop was traced from end to end, in steps that move no atom by more than about 1 Å, so a short one may have no points but its ends and its top. No frequencies were calculated. Each energy is a single point on 36 k-points, with a search for lower electronic states, extrapolated from a smearing of 0.15 eV. There the program solves a few k-points and interpolates to the rest, and the search's trials take a coarser mesh. The other methods are such single points on r²SCAN's deciding structures, on 36 k-points, scaled to their own volume of NiSi: PBEsol (360 eV, lengths × 0.9978) and RPBE (360 eV, lengths × 1.0162). Lengths, charges and moments are r²SCAN's. A route is a chain of hops that carries W on without end, at least partly along the named direction, and its migration barrier is its highest point over that defect's lowest form. A guest and its vacancy or extra atom travel together, within about half the cell's width, so routes on which they part are left out. Of the host's atoms only Si was sent from site to site, so forms and routes with antisites weren't sought, though any that turned up count. They could raise or lower the barrier. Each migration barrier counts from the lowest state in its own cell, so where the boundary binds the mover it can have a higher one than the crystal and still carry more.", "known_errors": "In random cases without a gap, a second search, twice as hard and on another potential, changed the easiest direction's value by 0.03 eV on average (2% of the mean value), and by over 0.1 eV in 4 of 32, and the other direction's by 0.02 eV on average (1% of the mean value), and by over 0.1 eV in 3 of 32. In tests, mostly of metals' grain boundaries, a new search in a cell of about twice the area changed the easiest direction's value by 0.15 eV on average (8% of the mean value), and by over 0.1 eV in 7 of 12, and the other direction's by 0.13 eV on average (6% of the mean value), and by over 0.1 eV in 3 of 11. One ordered boundary or interface at 0 K isn't a real one, which is more disordered and has many routes. ", "lab_check": "Too few measurements could be compared to pass or fail our migration barriers in conducting compounds. The mean error of r²SCAN was 1.56 eV for 3 loosely measured activation energies of guests in films of TiN (205% of their size, with all of ours too high). Such measurements disagree widely, and a film may have open gaps between its grains.", "clean_boundary": {"method": "r²SCAN", "crystal": "MnP type", "disorientation_deg": 66.63, "energy_J_m2": 0.647, "excess_volume_A": -0.05, "work_of_separation_J_m2": 3.24, "roomiest_hole_radius_A": 1.94, "roomiest_hole_radius_in_the_bulk_A": 1.93, "repeat_in_coincidence_cells": 1, "found_by": "A search of 999 trials on interatomic potentials, ranked by the learned PET-MAD, varied the grains' slide, the boundary's number of atoms and its repeat, at the crystal's composition. r²SCAN relaxed the lowest candidates, and this is the lowest of those that ended soundly, or the simplest that ties with it."}, "doubts": ["Some of these results are doubtful; see the notes after them."], "in_the_perfect_crystal": [{"defect": "W in place of Si, with one Si vacancy", "searched": {"PET-MAD": {"starts": 53, "forms": 34, "paths": 287}, "r²SCAN": {"forms": 8, "paths": 5, "further_tops_looked_at": 5}}, "forms": [{"form": "A", "W": {"neighbours_A": {"Si": [2.44, 2.61, 2.65, 2.66, 2.88], "Ni": [2.47, 2.55, 2.59, 2.76, 2.86, 2.95, 3.01]}, "next_atom_beyond_those_A": 3.23, "Voronoi_volume_A3": 14.0, "from_the_nearest_Si_site_A": 0.88, "Bader_charge_e": 0.59}, "emptiest_Si_site_before_it_was_emptied": {"neighbours_A": {"Ni": [2.26, 2.31, 2.31, 2.36, 2.39, 2.39], "Si": [2.65, 2.65]}, "next_atom_beyond_those_A": 3.16, "Voronoi_volume_A3": 12.3}, "nearest_atom_to_that_site_now_A": 1.47, "W_to_that_A": 3.73, "host_atoms_well_off_their_sites": 1, "over_the_lowest_form_eV": {"r²SCAN": 0.0}}, {"form": "B", "W": {"neighbours_A": {"Ni": [2.32, 2.36, 2.41, 2.53, 2.58, 2.76], "Si": [2.58, 2.76]}, "next_atom_beyond_those_A": 3.1, "Voronoi_volume_A3": 14.6, "from_the_nearest_Si_site_A": 0.48, "Bader_charge_e": 0.82}, "emptiest_Si_site_before_it_was_emptied": {"neighbours_A": {"Ni": [2.26, 2.31, 2.31, 2.36, 2.39, 2.39], "Si": [2.65, 2.65]}, "next_atom_beyond_those_A": 3.16, "Voronoi_volume_A3": 12.3}, "nearest_atom_to_that_site_now_A": 2.22, "W_to_that_A": 2.23, "over_the_lowest_form_eV": {"r²SCAN": 0.28}}, {"form": "C", "W": {"neighbours_A": {"Ni": [2.42, 2.53, 2.73, 2.79, 2.81, 2.93, 2.98], "Si": [2.44, 2.6, 2.61, 2.83]}, "next_atom_beyond_those_A": 3.25, "Voronoi_volume_A3": 14.7, "from_the_nearest_Si_site_A": 0.78, "Bader_charge_e": 0.62}, "emptiest_Si_site_before_it_was_emptied": {"neighbours_A": {"Ni": [2.26, 2.31, 2.31, 2.36, 2.39, 2.39], "Si": [2.65, 2.65]}, "next_atom_beyond_those_A": 3.16, "Voronoi_volume_A3": 12.3}, "nearest_atom_to_that_site_now_A": 2.24, "W_to_that_A": 3.0, "host_atoms_well_off_their_sites": 1, "over_the_lowest_form_eV": {"r²SCAN": 0.58}}, {"form": "D", "W": {"neighbours_A": {"Ni": [2.43, 2.57, 2.74, 2.77, 2.78, 2.89, 2.99], "Si": [2.45, 2.51, 2.64, 2.9]}, "next_atom_beyond_those_A": 3.07, "Voronoi_volume_A3": 14.5, "from_the_nearest_Si_site_A": 0.77, "Bader_charge_e": 0.61}, "emptiest_Si_site_before_it_was_emptied": {"neighbours_A": {"Ni": [2.26, 2.31, 2.31, 2.36, 2.39, 2.39], "Si": [2.65, 2.65]}, "next_atom_beyond_those_A": 3.16, "Voronoi_volume_A3": 12.3}, "nearest_atom_to_that_site_now_A": 2.08, "W_to_that_A": 2.8, "host_atoms_well_off_their_sites": 2, "over_the_lowest_form_eV": {"r²SCAN": 1.01}}], "main_hops": [{"hop": 1, "between_forms": ["B", "B"], "atoms_that_move_A": [["W", 1.84]], "W_at_the_top": {"neighbours_A": {"Ni": [2.3, 2.3, 2.75, 2.77, 2.78, 2.81, 2.97, 2.99], "Si": [2.63, 2.64, 2.91, 2.92]}, "next_atom_beyond_those_A": 3.66, "Voronoi_volume_A3": 14.8, "Bader_charge_e": 0.75, "moment_muB": 0.64}, "top_over_its_two_ends_eV": {"r²SCAN": [0.2, 0.2]}, "top_over_the_lowest_form_eV": {"r²SCAN": 0.49}}, {"hop": 2, "between_forms": ["D", "C"], "atoms_that_move_A": [["Si", 1.8]], "Si_at_the_top": {"neighbours_A": {"Ni": [2.2, 2.22, 2.34], "W": [2.49], "Si": [2.63]}, "next_atom_beyond_those_A": 2.81, "Voronoi_volume_A3": 15.3, "Bader_charge_e": 0.41}, "top_over_its_two_ends_eV": {"r²SCAN": [0.22, 0.65]}, "top_over_the_lowest_form_eV": {"r²SCAN": 1.23}}, {"hop": 3, "between_forms": ["one that isn't listed", "one that isn't listed"], "atoms_that_move_A": [["Si", 2.41]], "Si_at_the_top": {"neighbours_A": {"Ni": [2.15, 2.16]}, "next_atom_beyond_those_A": 2.43, "Voronoi_volume_A3": 14.5, "Bader_charge_e": 0.5}, "top_over_the_lowest_form_eV": {"r²SCAN": 1.25}}], "lowest_route_in_any_direction": {"hops_in_a_repeat": 22, "repeat_A": 3.35, "highest_hop": 3, "migration_barrier_eV": {"r²SCAN": 1.25, "PBEsol": 1.37, "RPBE": 1.16}}}], "at_the_boundary": [{"defect": "W in place of Si, with one Si vacancy", "searched": {"PET-MAD": {"starts": 146, "forms": 183, "paths": 878}, "r²SCAN": {"forms": 19, "paths": 8, "further_tops_looked_at": 11}}, "forms": [{"form": "A", "W": {"height_A": 0.24, "neighbours_A": {"Si": [2.35, 2.41, 2.48, 2.7], "Ni": [2.53, 2.75, 2.83, 2.85, 2.95]}, "next_atom_beyond_those_A": 3.01, "Voronoi_volume_A3": 14.0, "from_the_nearest_Si_site_A": 0.97, "Bader_charge_e": 0.28}, "emptiest_Si_site_before_it_was_emptied": {"height_A": 0.97, "neighbours_A": {"Ni": [2.28, 2.29, 2.29, 2.31, 2.33], "Si": [2.5, 2.54, 2.6]}, "next_atom_beyond_those_A": 3.17, "Voronoi_volume_A3": 12.1}, "nearest_atom_to_that_site_now_A": 1.11, "W_to_that_A": 3.7, "host_atoms_well_off_their_sites": 1, "over_the_lowest_form_eV": {"r²SCAN": 0.0}}, {"form": "B", "W": {"height_A": 1.31, "neighbours_A": {"Ni": [2.44, 2.58, 2.65, 2.68, 2.76, 2.79], "Si": [2.47, 2.52, 2.52, 2.57]}, "next_atom_beyond_those_A": 3.13, "Voronoi_volume_A3": 13.8, "from_the_nearest_Si_site_A": 2.14, "Bader_charge_e": 0.46}, "antisites": ["Ni on Si, 3.8 Å from the empty site", "W on Ni, 2.3 Å from the empty site"], "element_of_the_empty_site": "Si", "emptiest_Si_site_before_it_was_emptied": {"height_A": 0.97, "neighbours_A": {"Ni": [2.28, 2.29, 2.29, 2.31, 2.33], "Si": [2.5, 2.54, 2.6]}, "next_atom_beyond_those_A": 3.17, "Voronoi_volume_A3": 12.1}, "nearest_atom_to_that_site_now_A": 2.22, "W_to_that_A": 2.34, "host_atoms_well_off_their_sites": 1, "over_the_lowest_form_eV": {"r²SCAN": 0.04}}, {"form": "C", "W": {"height_A": 1.31, "neighbours_A": {"Ni": [2.49, 2.51, 2.52, 2.71, 2.77, 2.8, 2.86], "Si": [2.49, 2.58, 2.6, 2.9, 2.95, 3.13]}, "next_atom_beyond_those_A": 3.66, "Voronoi_volume_A3": 13.6, "from_the_nearest_Si_site_A": 0.94, "Bader_charge_e": 0.59}, "emptiest_Si_site_before_it_was_emptied": {"height_A": 0.97, "neighbours_A": {"Ni": [2.28, 2.29, 2.29, 2.31, 2.33], "Si": [2.5, 2.54, 2.6]}, "next_atom_beyond_those_A": 3.17, "Voronoi_volume_A3": 12.1}, "nearest_atom_to_that_site_now_A": 0.99, "W_to_that_A": 2.55, "host_atoms_well_off_their_sites": 1, "over_the_lowest_form_eV": {"r²SCAN": 0.04}}, {"form": "D", "W": {"height_A": 0.95, "neighbours_A": {"Si": [2.38, 2.47, 2.51, 2.51, 2.97], "Ni": [2.55, 2.56, 2.64, 2.65, 2.86, 2.98]}, "next_atom_beyond_those_A": 3.42, "Voronoi_volume_A3": 14.0, "from_the_nearest_Si_site_A": 2.08, "Bader_charge_e": 0.38}, "antisites": ["Ni on Si, 3.9 Å from the empty site", "W on Ni, 2.3 Å from the empty site"], "element_of_the_empty_site": "Si", "emptiest_Si_site_before_it_was_emptied": {"height_A": 0.41, "neighbours_A": {"Ni": [2.31, 2.33, 2.35, 2.35, 2.44, 2.64, 2.64], "Si": [2.5, 2.6, 2.66]}, "next_atom_beyond_those_A": 3.26, "Voronoi_volume_A3": 11.8}, "nearest_atom_to_that_site_now_A": 0.16, "W_to_that_A": 2.55, "host_atoms_well_off_their_sites": 1, "over_the_lowest_form_eV": {"r²SCAN": 0.36}}, {"form": "E", "W": {"height_A": 1.09, "neighbours_A": {"Ni": [2.36, 2.43, 2.46, 2.46, 2.55], "Si": [2.47, 2.63, 2.78, 2.81, 2.98]}, "next_atom_beyond_those_A": 3.0, "Voronoi_volume_A3": 13.3, "from_the_nearest_Si_site_A": 0.36, "Bader_charge_e": 0.66}, "emptiest_Si_site_before_it_was_emptied": {"height_A": 0.97, "neighbours_A": {"Ni": [2.28, 2.29, 2.29, 2.31, 2.33], "Si": [2.5, 2.54, 2.6]}, "next_atom_beyond_those_A": 3.17, "Voronoi_volume_A3": 12.1}, "nearest_atom_to_that_site_now_A": 2.27, "W_to_that_A": 5.27, "over_the_lowest_form_eV": {"r²SCAN": 1.17}}], "main_hops": [{"hop": 1, "between_forms": ["A", "one that isn't listed"], "atoms_that_move_A": [["Si", 2.18], ["Ni", 1.52], ["W", 0.99]], "W_at_the_top": {"height_A": 1.17, "neighbours_A": {"Ni": [2.4, 2.46, 2.55, 2.62, 2.88], "Si": [2.44, 2.5, 2.5, 2.54]}, "next_atom_beyond_those_A": 3.1, "Voronoi_volume_A3": 13.0, "Bader_charge_e": 0.46}, "top_over_the_lowest_form_eV": {"r²SCAN": 1.51}}, {"hop": 2, "between_forms": ["one that isn't listed", "D"], "atoms_that_move_A": [["Si", 3.1]], "Si_at_the_top": {"height_A": 0.99, "neighbours_A": {"Ni": [2.1, 2.59, 2.59], "W": [2.34], "Si": [2.45, 2.64]}, "next_atom_beyond_those_A": 2.79, "Voronoi_volume_A3": 14.2, "Bader_charge_e": 0.44}, "top_over_the_lowest_form_eV": {"r²SCAN": 1.57}}, {"hop": 3, "between_forms": ["D", "E"], "atoms_that_move_A": [["Ni", 2.63], ["W", 2.46], ["Si", 2.2]], "W_at_the_top": {"height_A": 1.18, "neighbours_A": {"Si": [2.39, 2.47, 2.75], "Ni": [2.41, 2.49, 2.51, 2.54, 2.64]}, "next_atom_beyond_those_A": 3.0, "Voronoi_volume_A3": 13.5, "Bader_charge_e": 0.55}, "top_over_its_two_ends_eV": {"r²SCAN": [1.22, 0.41]}, "top_over_the_lowest_form_eV": {"r²SCAN": 1.58}}], "lowest_route_along_[001]": {"hops_in_a_repeat": 22, "repeat_A": {"[001]": 5.57, "[1-10]": 6.11}, "highest_hop": 3, "migration_barrier_eV": {"r²SCAN": 1.58, "PBEsol": 1.59, "RPBE": 1.42}}, "lowest_route_along_[1-10]": {"hops_in_a_repeat": 22, "repeat_A": {"[001]": 5.57, "[1-10]": 6.11}, "highest_hop": 3, "migration_barrier_eV": {"r²SCAN": 1.58, "PBEsol": 1.59, "RPBE": 1.42}}}], "result": {"in the perfect crystal": {"migration_barrier_eV": {"r²SCAN": 1.25, "PBEsol": 1.37, "RPBE": 1.16}}, "along [001]": {"migration_barrier_eV": {"r²SCAN": 1.58, "PBEsol": 1.59, "RPBE": 1.42}}, "along [1-10]": {"migration_barrier_eV": {"r²SCAN": 1.58, "PBEsol": 1.59, "RPBE": 1.42}}, "segregation_energy_eV_negative_if_bound": {"r²SCAN": -1.83, "PBEsol": -1.8, "RPBE": -1.65}, "easiest_top_over_the_lowest_state_in_the_perfect_crystal_eV": {"r²SCAN": -0.25, "PBEsol": -0.21, "RPBE": -0.23}, "easiest_direction_less_the_perfect_crystal_eV": {"r²SCAN": 0.33, "PBEsol": 0.21, "RPBE": 0.26}, "agreement": "The methods agree on the sign. In r²SCAN, PBEsol and RPBE the migration barrier is higher along the boundary. They span 0.12 eV, or 36% of the largest.", "with_the_segregation_energy_counted": {"about": "That difference plus the segregation energy is the change in the activation energy of the flux that this defect carries, while it's dilute and in equilibrium with the perfect crystal. A strongly bound one soon fills its sites, and then gains less. Another defect may carry more.", "easiest_direction_less_the_perfect_crystal_eV": {"r²SCAN": -1.5, "PBEsol": -1.59, "RPBE": -1.4}, "agreement": "The methods agree on the sign. In r²SCAN, PBEsol and RPBE that flux has a lower activation energy along the boundary. They span 0.19 eV, or 12% of the largest."}, "log10_rates": {"about": "The common logarithm of (kT/h) exp(−E/kT), per second, with that migration barrier as E. The prefactor is assumed, and entropies and correlation are left out, so it may be off by a few powers of ten. It's for a defect that is already there.", "at_100_C": {"easiest direction": {"r²SCAN": -8.4, "PBEsol": -8.6, "RPBE": -6.3, "spread": 2.3}, "perfect crystal": {"r²SCAN": -4.0, "PBEsol": -5.6, "RPBE": -2.8, "spread": 2.8}}, "at_400_C": {"easiest direction": {"r²SCAN": 1.3, "PBEsol": 1.2, "RPBE": 2.5, "spread": 1.3}, "perfect crystal": {"r²SCAN": 3.8, "PBEsol": 2.9, "RPBE": 4.5, "spread": 1.6}}}}, "structures": {"of": "W in place of Si, with one Si vacancy, at the boundary, relaxed in r²SCAN", "cell_A": [[5.5689, 6.1081, 0.0], [-5.5689, 6.1081, 0.0], [0.0, 0.0, 25.0817]], "boundary_at_z_A": 12.54, "symbols": "Ni Ni Ni Ni Ni Ni Ni Ni Ni Ni Ni Ni Si Si Si Si Si Si Si Si Si Si Si Si Ni Ni Ni Ni Ni Ni Ni Ni Ni Ni Ni Ni Ni Ni Ni Ni Ni Ni Ni Ni Ni Ni Ni Ni Ni Ni Ni Ni Ni Ni Ni Ni Ni Ni Ni Ni Ni Ni Ni Ni Ni Ni Ni Ni Ni Ni Ni Ni Ni Ni Ni Ni Ni Ni Ni Ni Ni Ni Ni Ni Si Si Si Si Si Si Si Si Si Si Si Si Si Si Si Si Si Si Si Si Si Si Si Si Si Si Si Si Si Si Si Si Si Si Si Si Si Si Si Si Si Si Si Si Si Si Si Si Si Si Si Si Si Si Si Si Si Si W", "lowest_form_A": [[5.26, 5.53, 0.01], [3.11, 4.83, 1.3], [0.39, 1.62, 1.34], [3.17, 4.68, 23.75], [0.33, 1.78, 23.78], [2.47, 2.48, 25.08], [5.26, 11.64, 0.01], [3.11, 10.94, 1.3], [0.39, 7.73, 1.34], [3.17, 10.78, 23.75], [0.33, 7.89, 23.78], [2.47, 8.59, 25.08], [4.61, 3.31, 0.41], [3.81, 0.9, 0.97], [0.95, 5.47, 1.93], [3.74, 2.42, 23.15], [1.02, 3.96, 24.11], [1.82, 0.26, 24.67], [4.61, 9.42, 0.41], [3.81, 7.01, 0.97], [0.95, 11.58, 1.93], [3.74, 8.52, 23.15], [1.02, 10.06, 24.11], [1.82, 6.37, 24.67], [5.22, 3.76, 2.74], [2.46, 0.79, 2.88], [0.33, 5.92, 4.18], [3.12, 2.94, 4.22], [5.21, 1.96, 5.58], [2.43, 5.08, 5.62], [0.32, 4.08, 6.98], [3.11, 1.09, 7.07], [5.19, 0.11, 8.38], [2.42, 3.24, 8.44], [0.3, 2.19, 9.71], [3.05, 5.38, 9.91], [2.4, 1.37, 11.25], [5.21, 4.34, 11.21], [3.23, 3.49, 12.5], [0.32, 0.6, 12.57], [2.54, 1.31, 13.84], [5.23, 4.49, 13.84], [0.38, 2.29, 15.25], [3.14, 5.22, 15.29], [5.26, 0.16, 16.68], [2.47, 3.15, 16.66], [0.36, 4.12, 18.0], [3.16, 1.01, 18.09], [5.25, 2.0, 19.45], [2.47, 4.98, 19.49], [0.36, 5.98, 20.86], [3.14, 2.85, 20.89], [5.25, 3.84, 22.2], [2.45, 0.7, 22.33], [5.22, 9.87, 2.75], [2.45, 6.9, 2.88], [0.33, 12.02, 4.19], [3.11, 9.04, 4.21], [5.22, 8.06, 5.56], [2.44, 11.18, 5.59], [0.31, 10.19, 6.98], [3.1, 7.19, 7.03], [5.2, 6.22, 8.38], [2.43, 9.34, 8.39], [0.31, 8.36, 9.74], [3.11, 11.47, 9.78], [2.3, 7.56, 11.31], [5.23, 10.27, 11.15], [3.2, 9.78, 12.49], [1.44, 5.36, 12.46], [2.48, 7.31, 13.89], [5.18, 10.45, 13.86], [0.37, 8.37, 15.16], [3.16, 11.4, 15.39], [5.28, 6.27, 16.68], [2.46, 9.23, 16.71], [0.36, 10.23, 18.05], [3.14, 7.11, 18.1], [5.25, 8.11, 19.48], [2.47, 11.1, 19.53], [0.35, 12.08, 20.87], [3.14, 8.96, 20.9], [5.25, 9.94, 22.2], [2.45, 6.81, 22.33], [1.89, 3.08, 2.25], [4.66, 1.54, 3.29], [3.7, 5.16, 3.66], [0.93, 3.66, 4.68], [1.86, 1.23, 5.13], [4.62, 5.8, 6.11], [3.68, 3.36, 6.52], [0.91, 1.82, 7.48], [1.81, 5.5, 7.98], [4.6, 4.0, 8.98], [3.72, 1.55, 9.44], [0.61, 6.2, 10.5], [1.85, 3.63, 10.67], [3.69, 5.77, 12.34], [1.06, 2.86, 12.96], [4.81, 0.4, 14.38], [3.76, 3.0, 14.72], [0.95, 4.57, 15.66], [1.91, 0.9, 16.14], [4.67, 2.42, 17.12], [3.72, 4.86, 17.54], [0.96, 0.29, 18.6], [1.88, 2.73, 18.95], [4.66, 4.27, 19.96], [3.74, 0.6, 20.4], [0.94, 2.1, 21.42], [1.9, 4.58, 21.78], [4.69, 0.02, 22.83], [1.88, 9.19, 2.25], [4.66, 7.64, 3.28], [3.71, 11.27, 3.65], [0.92, 9.76, 4.68], [1.84, 7.34, 5.12], [4.62, 11.91, 6.11], [3.7, 9.46, 6.48], [0.89, 7.93, 7.51], [1.82, 11.59, 7.89], [4.63, 10.05, 8.89], [3.6, 7.58, 9.32], [0.89, 12.16, 10.34], [1.79, 9.77, 10.63], [4.5, 8.15, 11.6], [3.87, 11.86, 12.01], [1.27, 9.1, 13.11], [1.84, 11.4, 13.49], [4.64, 6.7, 14.49], [3.69, 9.07, 14.77], [0.94, 10.63, 15.79], [1.89, 6.96, 16.13], [4.66, 8.51, 17.17], [3.73, 10.95, 17.61], [0.95, 6.38, 18.58], [1.88, 8.83, 18.98], [4.67, 10.37, 19.96], [3.73, 6.69, 20.4], [0.93, 8.21, 21.42], [1.89, 10.68, 21.8], [4.68, 6.13, 22.83], [5.03, 1.73, 12.3]], "top_of_the_easiest_route_A": [[5.26, 5.53, 0.01], [3.11, 4.83, 1.3], [0.39, 1.62, 1.34], [3.17, 4.68, 23.75], [0.33, 1.78, 23.78], [2.47, 2.48, 25.08], [5.26, 11.64, 0.01], [3.11, 10.94, 1.3], [0.39, 7.73, 1.34], [3.17, 10.78, 23.75], [0.33, 7.89, 23.78], [2.47, 8.59, 25.08], [4.61, 3.31, 0.41], [3.81, 0.9, 0.97], [0.95, 5.47, 1.93], [3.74, 2.42, 23.15], [1.02, 3.96, 24.11], [1.82, 0.26, 24.67], [4.61, 9.42, 0.41], [3.81, 7.01, 0.97], [0.95, 11.58, 1.93], [3.74, 8.52, 23.15], [1.02, 10.06, 24.11], [1.82, 6.37, 24.67], [5.22, 3.78, 2.73], [2.46, 0.81, 2.86], [0.35, 5.96, 4.17], [3.14, 2.99, 4.2], [5.23, 2.03, 5.52], [2.46, 5.15, 5.58], [0.37, 4.18, 7.0], [3.16, 1.18, 7.01], [5.25, 0.22, 8.39], [2.49, 3.38, 8.36], [0.42, 2.43, 9.58], [3.19, 5.59, 9.85], [2.46, 1.49, 11.22], [5.26, 4.44, 11.16], [3.1, 3.54, 12.55], [0.34, 0.45, 12.59], [2.4, 1.17, 13.86], [5.11, 4.42, 13.85], [0.32, 2.24, 15.27], [3.09, 5.2, 15.41], [5.2, 0.09, 16.7], [2.43, 3.07, 16.73], [0.32, 4.06, 18.08], [3.1, 0.94, 18.12], [5.22, 1.97, 19.49], [2.43, 4.96, 19.54], [0.33, 5.96, 20.88], [3.12, 2.83, 20.91], [5.24, 3.83, 22.21], [2.44, 0.69, 22.35], [5.23, 9.88, 2.75], [2.45, 6.92, 2.86], [0.36, 12.08, 4.16], [3.14, 9.09, 4.2], [5.25, 8.14, 5.51], [2.47, 11.25, 5.58], [0.36, 10.29, 6.92], [3.13, 7.3, 6.93], [5.27, 6.33, 8.31], [2.42, 9.5, 8.34], [0.32, 8.51, 9.69], [3.13, 11.65, 9.8], [1.77, 7.9, 11.63], [5.25, 10.42, 11.22], [3.2, 9.78, 12.54], [0.2, 6.46, 12.63], [2.53, 7.2, 13.81], [5.18, 10.45, 13.92], [0.29, 8.38, 15.32], [3.08, 11.3, 15.35], [5.21, 6.2, 16.71], [2.42, 9.18, 16.7], [0.33, 10.17, 18.06], [3.1, 7.05, 18.11], [5.22, 8.08, 19.49], [2.43, 11.06, 19.53], [0.33, 12.07, 20.88], [3.12, 8.93, 20.91], [5.24, 9.94, 22.22], [2.44, 6.8, 22.35], [1.89, 3.09, 2.24], [4.66, 1.56, 3.27], [3.72, 5.2, 3.63], [0.97, 3.72, 4.67], [1.87, 1.28, 5.09], [4.65, 5.87, 6.05], [3.74, 3.45, 6.46], [0.98, 1.93, 7.42], [1.87, 5.63, 7.93], [4.65, 4.11, 8.88], [3.72, 1.67, 9.32], [0.93, 6.18, 10.37], [1.91, 3.8, 10.61], [0.87, 2.68, 12.84], [1.71, 5.07, 13.54], [4.59, 0.57, 14.49], [3.67, 2.92, 14.77], [0.88, 4.47, 15.83], [1.84, 0.83, 16.16], [4.62, 2.35, 17.2], [3.69, 4.79, 17.63], [0.91, 0.23, 18.61], [1.85, 2.68, 19.0], [4.64, 4.24, 19.98], [3.7, 0.56, 20.42], [0.92, 2.08, 21.44], [1.88, 4.57, 21.8], [4.68, 0.02, 22.84], [1.89, 9.2, 2.24], [4.66, 7.66, 3.26], [3.73, 11.31, 3.64], [0.96, 9.83, 4.64], [1.83, 7.4, 5.07], [4.67, 11.98, 6.1], [3.76, 9.56, 6.47], [0.92, 8.04, 7.46], [1.86, 11.72, 7.86], [4.62, 10.22, 8.93], [3.66, 7.75, 9.06], [0.91, 12.33, 10.3], [1.88, 9.9, 10.65], [3.69, 5.73, 12.24], [3.67, 11.99, 12.16], [-0.75, 8.34, 11.78], [1.68, 11.11, 13.45], [4.64, 6.62, 14.5], [3.63, 9.0, 14.72], [0.86, 10.58, 15.76], [1.83, 6.96, 16.13], [4.61, 8.47, 17.18], [3.67, 10.9, 17.6], [0.91, 6.35, 18.6], [1.86, 8.79, 18.99], [4.63, 10.34, 19.98], [3.71, 6.67, 20.42], [0.92, 8.19, 21.44], [1.88, 10.67, 21.8], [4.68, 6.13, 22.84], [4.27, 7.97, 11.36]]}, "notes_on_the_results": {"doubts": ["For W in place of Si, with one Si vacancy, at the boundary: its route along [001] passes a form with an atom on another element's site, and such routes weren't sought systematically.", "For W in place of Si, with one Si vacancy, at the boundary: its route along [1-10] passes a form with an atom on another element's site, and such routes weren't sought systematically.", "For W in place of Si, with one Si vacancy, at the boundary: its highest hop along [001] moves 3 atoms at once, by 7.3 Å in all, in a cell only 8.3 Å wide, so its barrier may depend on that width.", "For W in place of Si, with one Si vacancy, at the boundary: its highest hop along [1-10] moves 3 atoms at once, by 7.3 Å in all, in a cell only 8.3 Å wide, so its barrier may depend on that width."]}, "run_times": ["search for forms and paths on the learned potential PET-MAD (143 atoms): 7,112 s on 16 vCPUs (AMD EPYC).", "r²SCAN relaxations of forms, paths and saddles in the DFT code, 11 runs (143 atoms): 9 to 124 s each on one H100.", "force constants on the learned potential PET-MAD, from which DFT's optimiser starts, 9 runs (143 atoms): 35 to 268 s each on 8 vCPUs (AMD EPYC, Intel Xeon).", "search for forms and paths on the learned potential PET-MAD, 11 runs (95 to 143 atoms): 4 to 1,344 s each on 8 vCPUs (AMD EPYC, Intel Xeon).", "r²SCAN single point, with a search for lower electronic states, in the DFT code, 8 runs (143 atoms): 38 to 43 s each on one H100.", "PBEsol stresses of the perfect crystal, for its lattice, in the DFT code (8 atoms): 54 s on 16 vCPUs (AMD EPYC).", "PBEsol single point, with a search for lower electronic states, in the DFT code, 4 runs (143 atoms): 20 to 23 s each on one H100.", "RPBE stresses of the perfect crystal, for its lattice, in the DFT code (8 atoms): 49 s on 16 vCPUs (AMD EPYC).", "RPBE single point, with a search for lower electronic states, in the DFT code, 4 runs (143 atoms): 20 to 29 s each on one H100.", "r²SCAN single point, with a search for lower electronic states, in the DFT code (144 atoms): 32 s on one H200.", "PBEsol single point, with a search for lower electronic states, in the DFT code (144 atoms): 21 s on one H200.", "RPBE single point, with a search for lower electronic states, in the DFT code (144 atoms): 19 s on one H200.", "r²SCAN relaxations of forms, paths and saddles in the DFT code, 14 runs (95 atoms): 152 to 1,140 s each on 8 vCPUs (AMD EPYC 9755, AMD EPYC 9845).", "r²SCAN single point, with a search for lower electronic states, in the DFT code, 8 runs (95 to 96 atoms): 413 to 1,007 s each on 8 vCPUs (AMD EPYC, AMD EPYC 9755).", "PBEsol single point, with a search for lower electronic states, in the DFT code, 4 runs (95 to 96 atoms): 172 to 285 s each on 8 vCPUs (AMD EPYC, AMD EPYC 9755).", "RPBE single point, with a search for lower electronic states, in the DFT code, 4 runs (95 to 96 atoms): 156 to 280 s each on 8 vCPUs (AMD EPYC, AMD EPYC 9755)."]}